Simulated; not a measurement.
{"material": "Fm-3m SrO(100) on Cmc2₁ Bi₂SiO₅(110)", "family": "junctions of semiconductors and insulators", "design": {"substrate": "Bi2SiO5", "film": "SrO", "fit": 1}, "method": "One abrupt interface between two stoichiometric slabs in vacuum, at 0 K, with the film strained to the substrate. Indices are on the axes of each space group's standard setting. Each crystal was relaxed beforehand in r²SCAN+rVV10 in VASP. The learned potential PET-MAD ranked its faces and endings, and with D3 chose the arrangement, and but for magnetic metals and some other magnets set the film's thinning and inner displacements and each slab's far face, which DFT holds as they are. r²SCAN+rVV10 in our DFT code (PAW, 480 eV, dipole correction) relaxed up to 6 Å on each side of the interface, and the same atoms of each slab alone, for up to three pairs of endings. The values are those of the pair with the highest work of separation less the cost of its two cuts, which is the potential's less what the bare slabs gain in DFT. Band edges are those of the unstrained bulk crystals in HSE06, plus any spin–orbit shift, lined up by the atoms' potentials in each slab's middle, and followed to the interface along any field there. The spin–orbit shifts of Bi₂SiO₅ are HSE06's own, on that build. They're how far the whole zone's edges move, against the mean potential, when the coupling is turned on. The spin–orbit shifts of SrO are from r²SCAN in VASP.", "check_against_measurements": {"summary": "The valence offsets were compared with published measurements on 103 pairs, whatever face was measured, and the conduction offsets on 40, many of them derived from measured gaps. They were 0.91 and 0.93 eV off (root mean square). Half of the valence offsets were within 0.38 eV, but 19 missed by over 1 eV, and the worst by 3.9 eV. Sorted afterwards, those with a face that is said to be made neutral by a partly filled plane, or with a warning of a field, did no better than predicting no change, and those with a gap of over 6 eV were about 1.2 eV off. The work and the dipole are unchecked. About a fifth of the library was added after this comparison: most of its magnets, ordered alloys and semimetals, every crystal of over 24 atoms, and those with Pr, Nd or a noble gas.", "properties": {"valence offset": {"bar": "missed, with a mean error in a change of 0.92 eV, against a bar of 0.35 and 1.76 for predicting no change", "least_change_taken_as_resolved": "0.95 eV"}, "conduction offset": {"bar": "missed, with a mean error in a change of 0.70 eV, against a bar of 0.35 and 1.42 for predicting no change", "least_change_taken_as_resolved": "0.95 eV"}}}, "known_limit": "Our DFT code often warns that a k-mesh, which is shifted off Γ, lacks the crystal's symmetry. For 107 bulk crystals with that warning, the HSE06 gaps were within 0.1 eV of VASP's. Its effect on the slabs is untested.", "warnings": ["Nothing tests how far the two crystals would react in time, or whether this interface could be grown. Other faces, endings or oxygen contents can give very different values."], "caution": "Some of these results are doubtful; see the notes after them.", "substrate": {"formula": "Bi2SiO5", "space_group": "Cmc2_1", "lattice_lengths_A": [15.134, 5.467, 5.31], "face": "(110)", "cells_in_the_ending": 1, "outer_planes_before_relaxing": "BiO, O₃ at 1.0 Å, Si at 1.4 Å, Bi at 1.7 Å", "on_the_relaxed_bare_face": "each element's outermost atom lies at a depth of 0.0 Å for Bi, 0.5 Å for O and 1.8 Å for Si", "hse06_gap_eV": 3.65, "r2scan_rvv10_gap_without_spin_orbit_coupling_eV": 3.26, "spin_orbit_coupling_included": true, "bare_ionisation_energy_eV": 5.96, "bare_electron_affinity_eV": 2.31}, "film": {"formula": "SrO", "space_group": "Fm-3m", "lattice_lengths_A": [5.149, 5.149, 5.149], "face": "(100)", "cells_in_the_ending": 1, "outer_planes_before_relaxing": "SrO, SrO at 2.6 Å", "on_the_relaxed_bare_face": "each element's outermost atom lies at a depth of 0.0 Å for Sr and 0.0 Å for O", "note": "The lattice lengths are the unstrained crystal's, and the bare levels the strained film's.", "hse06_gap_eV": 4.77, "r2scan_rvv10_gap_without_spin_orbit_coupling_eV": 3.75, "spin_orbit_coupling_included": true, "bare_ionisation_energy_eV": 5.11, "bare_electron_affinity_eV": 0.34}, "fit": "6 cells of SrO(100) on 2 of Bi₂SiO₅(110), with [001] along [001], in 85.4 Å² and 212 atoms; the film is strained by +4.2% and +3.1% in the plane and −1.6% along its normal", "values": {"valence_offset_eV": 0.34, "conduction_offset_eV": 1.47, "work_of_separation_J_per_m2": 0.91, "shortest_distance_across_A": 2.11, "interface_dipole_eV": -0.51, "alignment": "staggered (type II), with the lower conduction edge in Bi₂SiO₅ and the higher valence edge in SrO"}, "standard_errors": {}, "definitions": {"valence_offset_eV": "The film's valence edge less the substrate's.", "conduction_offset_eV": "The film's conduction edge less the substrate's.", "work_of_separation_J_per_m2": "The energy to part the interface into two relaxed slabs, with the film still strained.", "shortest_distance_across_A": "The shortest distance between an atom of the substrate and one of the film.", "interface_dipole_eV": "How far joining raises the film's levels against the substrate's, from where a common vacuum level puts them."}, "search": ["the learned potential PET-MAD, with D3's dispersion, relaxed 32 placings, and has a work of separation of 0.92 J/m² for this one", "Bi₂SiO₅ ends, before relaxing and in one cell of its face, in BiO, O₃ at 1.0 Å, Si at 1.4 Å, Bi at 1.7 Å", "SrO ends, before relaxing and in one cell of its face, in SrO, SrO at 2.6 Å"], "other_endings": [], "bonding": "shortest distance across 2.11 Å (O–Bi, the film's atom first); contacts within 1.17 times their covalent radii and 0.7 Å of both atoms' shortest: O–Bi 2.3 per nm² at 2.11–2.13 Å, Sr–O 11.7 per nm² at 2.74–2.97 Å, Sr–Si 2.3 per nm² at 3.36–3.43 Å", "structure": {"cell_A": [[5.31, 0.0, 0.0], [0.0, 16.092, 0.0], [0.0, 0.0, 50.4]], "symbols": "Bi O O O O Si Bi O O Bi Si O O O O Bi Bi O O O O Si Bi O O Bi Si O O O O Bi Bi O O O O Si Bi O O Bi Si O O O O Bi Bi O O O O Si Bi O O Bi Si O O O O Bi Bi O O O O Si Bi O O Bi Si O O O O Bi Bi O O O O Si Bi O O Bi Si O O O O Bi Bi O O O O Si Bi O O Bi Si O O O O Bi Bi O O O O Si Bi O O Bi Si O O O O Bi Sr O Sr O Sr O Sr O Sr O Sr O Sr O Sr O Sr O Sr O Sr O Sr O Sr O Sr O Sr O Sr O Sr O Sr O Sr O Sr O Sr O Sr O Sr O Sr O Sr O Sr O Sr O Sr O Sr O Sr O Sr O Sr O Sr O Sr O Sr O Sr O Sr O Sr O Sr O Sr O Sr O Sr O", "substrate_atoms": 128, "positions_from_the_learned_potential_A": [[4.85, 4.35, 6.7], [3.32, 5.76, 7.19], [3.7, 2.76, 7.29], [0.66, 3.65, 8.3], [3.2, 0.24, 8.32], [3.05, 6.72, 8.47], [5.04, 1.54, 8.49], [1.51, 6.43, 9.03], [4.14, 6.16, 9.59], [2.44, 3.78, 9.81], [0.35, 6.21, 10.2], [0.7, 4.8, 10.88], [4.1, 2.15, 10.3], [1.43, 2.04, 10.49], [0.42, 7.44, 11.23], [2.65, 0.34, 11.37], [5.3, 2.79, 12.05], [3.05, 3.94, 12.12], [4.11, 1.1, 12.93], [1.45, 1.06, 13.03], [3.05, 6.56, 13.06], [2.94, 4.98, 13.35], [0.02, 7.51, 13.69], [1.52, 4.69, 14.15], [4.18, 4.6, 14.39], [2.68, 1.78, 14.85], [0.28, 4.31, 15.19], [0.39, 2.73, 15.48], [4.11, 0.18, 15.51], [1.45, 0.14, 15.61], [0.39, 5.34, 16.42], [2.68, 6.47, 16.55], [0.02, 0.96, 17.13], [3.05, 2.09, 17.26], [4.11, 7.29, 18.08], [1.45, 7.25, 18.17], [3.05, 4.7, 18.21], [2.94, 3.12, 18.49], [0.02, 5.65, 18.83], [1.52, 2.83, 19.29], [4.18, 2.74, 19.53], [2.68, 7.97, 20.0], [0.28, 2.45, 20.33], [0.39, 0.87, 20.62], [4.11, 6.37, 20.65], [1.45, 6.33, 20.75], [0.42, 3.48, 21.57], [2.74, 4.66, 21.73], [0.01, 7.21, 22.24], [3.07, 0.29, 22.32], [4.11, 5.49, 23.33], [1.49, 5.51, 23.38], [3.14, 2.83, 23.47], [2.99, 1.24, 23.61], [0.19, 3.88, 24.1], [1.56, 0.94, 24.37], [4.23, 0.67, 24.57], [2.66, 6.03, 25.19], [0.34, 0.64, 25.45], [0.52, 7.28, 26.1], [4.32, 4.63, 25.92], [1.7, 4.28, 25.85], [0.18, 1.89, 26.47], [3.38, 2.83, 26.44], [4.85, 12.39, 6.7], [3.32, 13.81, 7.19], [3.7, 10.8, 7.29], [0.66, 11.7, 8.3], [3.2, 8.29, 8.32], [3.05, 14.76, 8.47], [5.04, 9.58, 8.49], [1.51, 14.47, 9.03], [4.14, 14.21, 9.59], [2.44, 11.82, 9.81], [0.35, 14.25, 10.2], [0.7, 12.84, 10.88], [4.1, 10.19, 10.3], [1.43, 10.09, 10.49], [0.42, 15.49, 11.23], [2.65, 8.38, 11.37], [5.3, 10.83, 12.05], [3.05, 11.99, 12.12], [4.11, 9.14, 12.93], [1.45, 9.11, 13.03], [3.05, 14.6, 13.06], [2.94, 13.02, 13.35], [0.02, 15.55, 13.69], [1.52, 12.73, 14.15], [4.18, 12.64, 14.39], [2.68, 9.83, 14.85], [0.28, 12.36, 15.19], [0.39, 10.78, 15.48], [4.11, 8.23, 15.51], [1.45, 8.19, 15.61], [0.39, 13.39, 16.42], [2.68, 14.52, 16.55], [0.02, 9.0, 17.13], [3.05, 10.13, 17.26], [4.11, 15.33, 18.08], [1.45, 15.3, 18.17], [3.05, 12.74, 18.21], [2.94, 11.16, 18.49], [0.02, 13.7, 18.83], [1.52, 10.88, 19.29], [4.18, 10.79, 19.53], [2.68, 16.01, 20.0], [0.28, 10.5, 20.33], [0.39, 8.92, 20.62], [4.11, 14.41, 20.65], [1.45, 14.38, 20.75], [0.42, 11.52, 21.57], [2.55, 12.64, 21.73], [5.29, 15.25, 22.22], [3.0, 8.3, 22.33], [4.02, 13.55, 23.33], [1.4, 13.47, 23.39], [2.98, 10.85, 23.45], [2.83, 9.26, 23.61], [5.14, 11.9, 24.19], [1.34, 8.98, 24.28], [4.01, 8.72, 24.65], [2.6, 14.1, 25.1], [0.15, 8.67, 25.43], [0.55, 15.31, 26.1], [3.8, 12.43, 25.87], [1.19, 12.63, 25.97], [0.17, 9.95, 26.44], [2.25, 10.89, 26.46], [4.18, 5.89, 43.7], [1.53, 5.88, 43.65], [1.53, 5.89, 41.21], [4.18, 5.88, 41.21], [4.18, 5.89, 38.67], [1.53, 5.89, 38.67], [1.53, 5.89, 36.14], [4.18, 5.89, 36.14], [4.18, 5.89, 33.61], [1.53, 5.89, 33.61], [1.51, 5.87, 31.11], [4.18, 5.79, 31.09], [4.21, 5.95, 28.44], [1.47, 5.79, 28.73], [4.18, 11.25, 43.7], [1.53, 11.24, 43.65], [1.53, 11.26, 41.21], [4.18, 11.25, 41.21], [4.18, 11.25, 38.67], [1.53, 11.25, 38.67], [1.53, 11.25, 36.14], [4.18, 11.25, 36.14], [4.18, 11.25, 33.61], [1.53, 11.25, 33.61], [1.62, 11.26, 31.05], [4.29, 11.28, 31.01], [4.53, 11.54, 28.49], [1.86, 11.4, 28.48], [1.53, 8.57, 43.7], [4.18, 8.56, 43.65], [4.18, 8.57, 41.21], [1.52, 8.57, 41.21], [1.53, 8.57, 38.67], [4.18, 8.57, 38.67], [4.18, 8.57, 36.14], [1.53, 8.57, 36.14], [1.53, 8.57, 33.61], [4.18, 8.57, 33.61], [4.16, 8.6, 31.02], [1.47, 8.61, 31.06], [1.45, 8.23, 28.5], [3.95, 8.33, 28.66], [4.18, 0.52, 43.7], [1.53, 0.51, 43.65], [1.53, 0.53, 41.21], [4.18, 0.52, 41.21], [4.18, 0.53, 38.67], [1.53, 0.53, 38.67], [1.53, 0.53, 36.14], [4.18, 0.53, 36.14], [4.18, 0.53, 33.61], [1.53, 0.53, 33.61], [1.54, 0.54, 31.1], [4.23, 0.57, 31.09], [4.24, 0.35, 28.6], [1.73, 0.51, 28.74], [1.53, 13.93, 43.7], [4.18, 13.92, 43.65], [4.18, 13.94, 41.21], [1.52, 13.93, 41.21], [1.53, 13.93, 38.67], [4.18, 13.93, 38.67], [4.18, 13.93, 36.14], [1.53, 13.93, 36.14], [1.53, 13.93, 33.61], [4.18, 13.93, 33.61], [4.2, 13.93, 31.11], [1.54, 13.89, 31.08], [1.5, 14.18, 28.4], [4.28, 13.99, 28.73], [1.53, 3.21, 43.7], [4.18, 3.19, 43.65], [4.18, 3.21, 41.21], [1.52, 3.2, 41.21], [1.53, 3.21, 38.67], [4.18, 3.21, 38.67], [4.18, 3.21, 36.14], [1.53, 3.21, 36.14], [1.53, 3.21, 33.61], [4.18, 3.21, 33.61], [4.08, 3.22, 31.09], [1.42, 3.2, 31.08], [1.2, 3.28, 28.59], [3.84, 3.25, 28.49]], "relaxed_positions_A": [[4.85, 4.35, 6.7], [3.32, 5.76, 7.19], [3.7, 2.76, 7.29], [0.66, 3.65, 8.3], [3.2, 0.24, 8.32], [3.05, 6.72, 8.47], [5.04, 1.54, 8.49], [1.51, 6.43, 9.03], [4.14, 6.16, 9.59], [2.44, 3.78, 9.81], [0.35, 6.21, 10.2], [0.7, 4.8, 10.88], [4.1, 2.15, 10.3], [1.43, 2.04, 10.49], [0.42, 7.44, 11.23], [2.65, 0.34, 11.37], [5.3, 2.79, 12.05], [3.05, 3.94, 12.12], [4.11, 1.1, 12.93], [1.45, 1.06, 13.03], [3.05, 6.56, 13.06], [2.94, 4.98, 13.35], [0.02, 7.51, 13.69], [1.52, 4.69, 14.15], [4.18, 4.6, 14.39], [2.68, 1.78, 14.85], [0.28, 4.31, 15.19], [0.39, 2.73, 15.48], [4.11, 0.18, 15.51], [1.45, 0.14, 15.61], [0.39, 5.34, 16.42], [2.68, 6.47, 16.55], [0.02, 0.96, 17.13], [3.05, 2.09, 17.26], [4.11, 7.29, 18.08], [1.45, 7.25, 18.17], [3.05, 4.7, 18.21], [2.94, 3.12, 18.49], [0.02, 5.65, 18.83], [1.52, 2.83, 19.29], [4.18, 2.74, 19.53], [2.68, 7.97, 20.0], [0.28, 2.45, 20.33], [0.39, 0.87, 20.62], [4.11, 6.37, 20.65], [1.45, 6.33, 20.75], [0.41, 3.49, 21.56], [2.75, 4.65, 21.74], [0.02, 7.19, 22.24], [3.05, 0.27, 22.31], [4.11, 5.48, 23.31], [1.49, 5.49, 23.37], [3.09, 2.83, 23.41], [2.97, 1.24, 23.58], [0.18, 3.87, 24.09], [1.56, 0.92, 24.38], [4.24, 0.7, 24.53], [2.65, 6.02, 25.19], [0.33, 0.64, 25.44], [0.5, 7.28, 26.07], [4.31, 4.61, 25.89], [1.69, 4.28, 25.82], [0.16, 1.89, 26.46], [3.38, 2.82, 26.44], [4.85, 12.39, 6.7], [3.32, 13.81, 7.19], [3.7, 10.8, 7.29], [0.66, 11.7, 8.3], [3.2, 8.29, 8.32], [3.05, 14.76, 8.47], [5.04, 9.58, 8.49], [1.51, 14.47, 9.03], [4.14, 14.21, 9.59], [2.44, 11.82, 9.81], [0.35, 14.25, 10.2], [0.7, 12.84, 10.88], [4.1, 10.19, 10.3], [1.43, 10.09, 10.49], [0.42, 15.49, 11.23], [2.65, 8.38, 11.37], [5.3, 10.83, 12.05], [3.05, 11.99, 12.12], [4.11, 9.14, 12.93], [1.45, 9.11, 13.03], [3.05, 14.6, 13.06], [2.94, 13.02, 13.35], [0.02, 15.55, 13.69], [1.52, 12.73, 14.15], [4.18, 12.64, 14.39], [2.68, 9.83, 14.85], [0.28, 12.36, 15.19], [0.39, 10.78, 15.48], [4.11, 8.23, 15.51], [1.45, 8.19, 15.61], [0.39, 13.39, 16.42], [2.68, 14.52, 16.55], [0.02, 9.0, 17.13], [3.05, 10.13, 17.26], [4.11, 15.33, 18.08], [1.45, 15.3, 18.17], [3.05, 12.74, 18.21], [2.94, 11.16, 18.49], [0.02, 13.7, 18.83], [1.52, 10.88, 19.29], [4.18, 10.79, 19.53], [2.68, 16.01, 20.0], [0.28, 10.5, 20.33], [0.39, 8.92, 20.62], [4.11, 14.41, 20.65], [1.45, 14.38, 20.75], [0.42, 11.54, 21.56], [2.57, 12.64, 21.73], [5.29, 15.24, 22.23], [2.99, 8.29, 22.32], [4.03, 13.54, 23.32], [1.41, 13.47, 23.38], [2.98, 10.85, 23.41], [2.83, 9.26, 23.58], [5.15, 11.89, 24.17], [1.35, 8.97, 24.27], [4.02, 8.74, 24.62], [2.62, 14.1, 25.09], [0.16, 8.68, 25.42], [0.5, 15.3, 26.09], [3.81, 12.42, 25.83], [1.21, 12.62, 25.95], [0.18, 9.96, 26.43], [2.26, 10.88, 26.46], [4.18, 5.89, 43.68], [1.53, 5.88, 43.62], [1.53, 5.9, 41.18], [4.18, 5.89, 41.19], [4.18, 5.89, 38.65], [1.53, 5.89, 38.65], [1.53, 5.89, 36.11], [4.18, 5.89, 36.11], [4.18, 5.89, 33.58], [1.53, 5.89, 33.58], [1.51, 5.88, 31.09], [4.18, 5.81, 31.04], [4.2, 5.96, 28.42], [1.49, 5.8, 28.71], [4.18, 11.25, 43.68], [1.53, 11.24, 43.62], [1.53, 11.26, 41.18], [4.18, 11.25, 41.19], [4.18, 11.26, 38.65], [1.53, 11.26, 38.65], [1.53, 11.26, 36.11], [4.18, 11.26, 36.11], [4.18, 11.26, 33.58], [1.53, 11.26, 33.58], [1.63, 11.26, 31.04], [4.3, 11.29, 30.98], [4.53, 11.54, 28.49], [1.88, 11.41, 28.46], [1.53, 8.57, 43.68], [4.18, 8.56, 43.62], [4.18, 8.58, 41.18], [1.52, 8.57, 41.19], [1.53, 8.57, 38.65], [4.18, 8.57, 38.65], [4.18, 8.57, 36.11], [1.53, 8.57, 36.11], [1.53, 8.57, 33.58], [4.18, 8.57, 33.58], [4.16, 8.59, 31.01], [1.47, 8.61, 31.02], [1.45, 8.24, 28.48], [3.96, 8.35, 28.65], [4.18, 0.53, 43.68], [1.53, 0.52, 43.62], [1.53, 0.53, 41.18], [4.18, 0.52, 41.19], [4.18, 0.53, 38.65], [1.53, 0.53, 38.65], [1.53, 0.53, 36.11], [4.18, 0.53, 36.11], [4.18, 0.53, 33.58], [1.53, 0.53, 33.58], [1.55, 0.54, 31.08], [4.24, 0.57, 31.04], [4.25, 0.34, 28.56], [1.75, 0.53, 28.72], [1.53, 13.94, 43.68], [4.18, 13.93, 43.62], [4.18, 13.94, 41.18], [1.52, 13.93, 41.19], [1.53, 13.94, 38.65], [4.18, 13.94, 38.65], [4.18, 13.94, 36.11], [1.53, 13.94, 36.11], [1.53, 13.94, 33.58], [4.18, 13.94, 33.58], [4.2, 13.94, 31.09], [1.54, 13.9, 31.03], [1.52, 14.17, 28.4], [4.25, 13.99, 28.71], [1.53, 3.21, 43.68], [4.18, 3.2, 43.62], [4.18, 3.21, 41.18], [1.52, 3.21, 41.19], [1.53, 3.21, 38.65], [4.18, 3.21, 38.65], [4.18, 3.21, 36.11], [1.53, 3.21, 36.11], [1.53, 3.21, 33.58], [4.18, 3.21, 33.58], [4.08, 3.22, 31.08], [1.42, 3.21, 31.04], [1.2, 3.29, 28.58], [3.83, 3.27, 28.47]], "largest_force_eV_per_A": 0.021}, "notes_on_the_results": {"warnings": ["The comparison with measurements had no search of the whole zone, and took every spin–orbit shift from r²SCAN, so it doesn't test how the edges of Bi₂SiO₅ are found here."]}, "run_times": ["structure search with the learned potential PET-MAD and D3 (212 atoms): 636 s on 16 vCPUs (AMD EPYC).", "r²SCAN+rVV10 potentials and edges of a bulk crystal in our DFT code, 2 runs (2 to 16 atoms): 6 s each on 16 vCPUs (AMD EPYC, Intel Xeon).", "HSE06 band edges of a bulk crystal in our DFT code, 2 runs (2 to 16 atoms): 6 to 21 s each on 16 vCPUs (AMD EPYC, Intel Xeon).", "r²SCAN+rVV10 relaxation of a slab in our DFT code, 3 runs (84 to 212 atoms): 94 to 957 s each on 16 vCPUs (AMD EPYC, Intel Xeon).", "r²SCAN+rVV10 single point of a slab in our DFT code, 3 runs (84 to 212 atoms): 42 to 345 s each on 16 vCPUs (AMD EPYC, Intel Xeon).", "HSE06 band edges of Bi₂SiO₅, at listed points and over the zone, in our DFT code (16 atoms): 19 s on 16 vCPUs (AMD EPYC).", "HSE06 band edges of Bi₂SiO₅ over the zone, without and with spin–orbit coupling, each started from r²SCAN, in our DFT code (16 atoms): 125 s on 16 vCPUs (Intel Xeon).", "HSE06 band edges of SrO, at listed points and over the zone, in our DFT code (2 atoms): 7 s on 16 vCPUs (Intel Xeon)."]}